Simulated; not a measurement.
{"formula": "LiSb4F13", "space_group": "I-4", "property": "effective masses", "method": {"name": "r²SCAN without spin–orbit coupling or phonons, as the bare bands' conductivity masses, averaged over each edge's carriers at 300 K", "program": "The DFT code and BoltzTraP2 26.3.1", "known_error": "We have no test on bands as narrow as its holes', whose masses depend strongly on the functional, and whose real carriers often hop as small polarons, while in our tests the electrons' masses of 12 semiconductors were 8% off HSE06's."}, "notes": ["A carrier's mass is the harmonic mean over directions.", "The distance to the next band is the least at one k-point, among the states within 0.1 eV of the edge.", "Spin–orbit coupling on its heavy atoms can change the masses markedly.", "Coordinates of k are in the reciprocal axes of the conventional cell.", "The remaining notes are on the crystal's structure and ground state.", "The gap of a halide in r²SCAN is typically 25 to 35% too narrow, by our tests."], "caution": "Some of these results are doubtful; see the notes after them.", "structure": {"cell": {"a": 9.762, "c": 5.544}, "sites": [["Li", "2a", 0, 0, 0], ["Sb", "8g", 0.0301, 0.2841, 0.4957], ["F", "2c", 0, 0.5, 0.25], ["F", "8g", 0.0553, 0.8595, 0.7077], ["F", "8g", 0.106, 0.3711, 0.8932], ["F", "8g", 0.0949, 0.7847, 0.247]], "relaxed_in": "r²SCAN", "starting_structure": "a guess, made by putting other elements into another crystal's structure, and relaxing or resizing it with learned potentials"}, "values": {"electron_mass_mₑ": 2.3, "electron_masses_by_direction_mₑ": {"in the ab plane": 4.4, "along c": 1.1}, "electron_density_of_states_mass_mₑ": 3.9, "effective_density_of_conduction_states_at_300_K_per_cm3": 1.9e+20, "conduction_bottom_at": "near k = (0.01, 0.01, 0.51)", "distance_to_the_next_conduction_band_eV": 0.24, "hole_mass_mₑ": 9.0, "hole_masses_by_direction_mₑ": {"in the ab plane": 8.5, "along c": 10}, "hole_density_of_states_mass_mₑ": 14, "effective_density_of_valence_states_at_300_K_per_cm3": 1.3e+21, "valence_top_at": "Γ", "distance_to_the_next_valence_band_eV": 0.09}, "ground_state": {"method": "r²SCAN", "program": "dft", "energy_above_hull_meV_per_atom": 34, "magnetic_order": "none"}, "notes_on_the_results": {"notes": ["With spin–orbit coupling the valence top is at a point near k = (0, 0, 0.17), so the holes' masses may differ from these."]}, "run_times": {"this_property": ["r²SCAN single point with band energies, 2 runs (18 atoms, 32 k-points): 10 s (bands at 2 k-points) and 21 s (bands at 31 k-points) on 4 vCPUs (Intel Xeon).", "r²SCAN single point with band energies, 4 runs (18 atoms, 32 k-points): from 27 s (bands at 210 k-points) to 72 s (bands at 320 k-points) on 16 vCPUs (Intel Xeon), summing to 3.0 min.", "BoltzTraP2, band interpolation and Boltzmann transport (18 atoms, 6 bands, 456 irreducible k-points): 7 s on 4 vCPUs (AMD EPYC).", "Together these used 50 vCPU-minutes."]}}